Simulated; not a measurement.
{"formula": "AcB12H12", "space_group": "P31c", "property": "band gap", "method": {"name": "HSE06, without phonons or spin–orbit coupling", "program": "dft", "known_error": "In our tests HSE06 and r²SCAN disagreed on which magnets are half-metals, as on Co₂MnSi and Co₂FeSi, and we have no test of one spin's gap against measurement."}, "notes": ["HSE06 exaggerates a metal's splitting of the spins, and can make a half-metal of one that really has no such gap, or no moments.", "The remaining notes are on the crystal's structure and ground state.", "r²SCAN can give a metal moments that are too large, or that the real one lacks, and can choose the wrong order."], "caution": "The crystal's structure or ground state is in some doubt; see the notes after the results.", "structure": {"cell": {"a": 7.167, "c": 11.218}, "sites": [["Ac", "2b", "1/3", "2/3", -0.0054], ["B", "6c", 0.078, 0.4696, 0.3456], ["B", "6c", 0.1339, 0.7236, 0.4021], ["B", "6c", 0.1751, 0.5428, 0.4929], ["B", "6c", 0.2127, 0.7048, 0.2542], ["H", "6c", 0.0034, 0.7713, 0.9226], ["H", "6c", 0.0713, 0.4583, 0.5805], ["H", "6c", 0.1006, 0.4304, 0.8189], ["H", "6c", 0.1243, 0.7341, 0.1709]], "relaxed_in": "r²SCAN", "starting_structure": "a guess, made by putting other elements into another crystal's structure, and relaxing or resizing it with learned potentials"}, "values": {"band_gap_eV": 0.0, "gap_of_one_spin_eV": 6.73, "sizes_of_the_largest_moments_within_atomic_spheres_μB": {"Ac": 0.12}}, "ground_state": {"method": "r²SCAN", "program": "dft", "energy_above_hull_meV_per_atom": 0, "band_gap_eV": 0.0, "band_gap_with_spin_orbit_eV": 0.0, "magnetic_order": "ferromagnetic"}, "notes_on_the_results": {"notes": ["The bands touch, cross or nearly do, so any gap is under 0.05 eV.", "The band edges aren't followed once the gap has closed, so how far the bands overlap or have crossed is unknown.", "It is a half-metal in HSE06: the minority spin has a gap of 6.73 eV, with the Fermi level about 6.4 eV above the gap's lower edge.", "In r²SCAN it is a half-metal too.", "The remaining notes are on the crystal's structure and ground state.", "The ground state's Fermi level lies about 0.2 eV above a gap of about 5.7 eV, with 2 electrons between them for every 50 atoms. A functional without exact exchange, or a high symmetry, can spread out a carrier that the real crystal traps."]}, "run_times": {"this_property": ["HSE06 single point with band energies (50 atoms, 18 k-points, bands at 4 k-points, spin-polarised): 2.5 min on 32 vCPUs (Intel Xeon)."]}}